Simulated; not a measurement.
{"formula": "MoO3", "space_group": "Pnma", "property": "infrared spectrum", "method": {"name": "r²SCAN, from the harmonic vibrations at Γ and the Born charges", "program": "dft", "known_error": "In our tests of r²SCAN on 200 measured infrared and Raman lines of 41 crystals, half of the frequencies were within 1.6% and nine in ten within 7%, soft ones worst, but no intensity was compared with a measurement."}, "notes": ["By symmetry, the optical modes are 7Ag + 5B1g + 7B2g + 5B3g, seen in Raman spectra alone; 6B1u + 4B2u + 6B3u, seen in infrared spectra alone; and 5Au, seen in neither.", "Only a few kinds of bond are examined in naming a mode's motion, so it may also stretch others.", "The lines are at their harmonic, transverse frequencies, and a negative one is imaginary. Stability away from Γ wasn't calculated. Intensities are areas, averaged over directions and for a mole of the formula as it's written. A relative one has the largest as 100, and is null where symmetry forbids the line. Brackets give the direction of the field that is absorbed. Only the main shares of the kinetic energy are given.", "The remaining notes are on the crystal's structure and ground state.", "A crystal with this formula and space group has been made, but this one began from another, predicted structure, and needn't have the same arrangement of atoms.", "The gap in r²SCAN is typically 20 to 30% too narrow, by our tests."], "caution": "Some of these results are doubtful; see the notes after them.", "structure": {"cell": {"a": 7.186, "b": 5.565, "c": 5.523}, "sites": [["Mo", "4c", 0.2592, 0.25, 0.167], ["O", "4c", 0.4968, 0.25, 0.3115], ["O", "8d", 0.2151, 0.5078, 0.4743]], "relaxed_in": "r²SCAN", "starting_structure": "a guess, made by putting other elements into another crystal's structure, and relaxing or resizing it with learned potentials"}, "values": {"infrared_active_lines": 16, "strongest_line_cm-1": 146, "its_intensity_km_per_mol": 2748, "total_intensity_km_per_mol": 8752, "highest_polar_longitudinal_frequency_cm-1": 1019, "lines": [{"frequency_cm-1": -27, "symmetry": "Au", "relative_intensity": null, "raman_active": false, "kinetic_energy": "O 93%"}, {"frequency_cm-1": 13, "symmetry": "B1g", "relative_intensity": null, "raman_active": true, "kinetic_energy": "O 94%"}, {"frequency_cm-1": 62, "symmetry": "B3g", "relative_intensity": null, "raman_active": true, "kinetic_energy": "O 100%"}, {"frequency_cm-1": 82, "symmetry": "Ag", "relative_intensity": null, "raman_active": true, "kinetic_energy": "Mo 95%"}, {"frequency_cm-1": 95, "symmetry": "B3g", "relative_intensity": null, "raman_active": true, "kinetic_energy": "Mo 65%, O 35%"}, {"frequency_cm-1": 121, "symmetry": "Ag", "relative_intensity": null, "raman_active": true, "kinetic_energy": "O 54%, Mo 46%"}, {"frequency_cm-1": 146, "symmetry": "B3u (∥ a)", "relative_intensity": 100, "raman_active": false, "kinetic_energy": "O 61%, Mo 39%", "motion": "stretches Mo–O"}, {"frequency_cm-1": 178, "symmetry": "Ag", "relative_intensity": null, "raman_active": true, "kinetic_energy": "O 72%, Mo 28%"}, {"frequency_cm-1": 183, "symmetry": "B1g", "relative_intensity": null, "raman_active": true, "kinetic_energy": "Mo 62%, O 38%"}, {"frequency_cm-1": 202, "symmetry": "Au", "relative_intensity": null, "raman_active": false, "kinetic_energy": "Mo 71%, O 29%"}, {"frequency_cm-1": 217, "symmetry": "B2g", "relative_intensity": null, "raman_active": true, "kinetic_energy": "Mo 68%, O 32%"}, {"frequency_cm-1": 223, "symmetry": "B2u (∥ b)", "relative_intensity": 0, "raman_active": false, "kinetic_energy": "O 100%"}, {"frequency_cm-1": 244, "symmetry": "B2g", "relative_intensity": null, "raman_active": true, "kinetic_energy": "O 64%, Mo 36%"}, {"frequency_cm-1": 269, "symmetry": "Au", "relative_intensity": null, "raman_active": false, "kinetic_energy": "O 100%"}, {"frequency_cm-1": 271, "symmetry": "B1u (∥ c)", "relative_intensity": 2, "raman_active": false, "kinetic_energy": "O 72%, Mo 28%"}, {"frequency_cm-1": 283, "symmetry": "B3u (∥ a)", "relative_intensity": 3, "raman_active": false, "kinetic_energy": "O 53%, Mo 47%"}, {"frequency_cm-1": 285, "symmetry": "B3g", "relative_intensity": null, "raman_active": true, "kinetic_energy": "O 77%, Mo 23%"}, {"frequency_cm-1": 296, "symmetry": "B2u (∥ b)", "relative_intensity": 3, "raman_active": false, "kinetic_energy": "O 98%"}, {"frequency_cm-1": 299, "symmetry": "B1g", "relative_intensity": null, "raman_active": true, "kinetic_energy": "O 93%"}, {"frequency_cm-1": 310, "symmetry": "B1u (∥ c)", "relative_intensity": 0, "raman_active": false, "kinetic_energy": "O 98%"}, {"frequency_cm-1": 316, "symmetry": "B1g", "relative_intensity": null, "raman_active": true, "kinetic_energy": "O 96%"}, {"frequency_cm-1": 316, "symmetry": "Au", "relative_intensity": null, "raman_active": false, "kinetic_energy": "O 98%"}, {"frequency_cm-1": 334, "symmetry": "B2g", "relative_intensity": null, "raman_active": true, "kinetic_energy": "O 92%"}, {"frequency_cm-1": 340, "symmetry": "Ag", "relative_intensity": null, "raman_active": true, "kinetic_energy": "O 80%, Mo 20%"}, {"frequency_cm-1": 356, "symmetry": "B1u (∥ c)", "relative_intensity": 4, "raman_active": false, "kinetic_energy": "O 78%, Mo 22%"}, {"frequency_cm-1": 360, "symmetry": "B2u (∥ b)", "relative_intensity": 8, "raman_active": false, "kinetic_energy": "O 81%, Mo 19%"}, {"frequency_cm-1": 361, "symmetry": "B3u (∥ a)", "relative_intensity": 3, "raman_active": false, "kinetic_energy": "O 67%, Mo 33%"}, {"frequency_cm-1": 398, "symmetry": "B2g", "relative_intensity": null, "raman_active": true, "kinetic_energy": "O 97%"}, {"frequency_cm-1": 409, "symmetry": "B3u (∥ a)", "relative_intensity": 0, "raman_active": false, "kinetic_energy": "O 92%"}, {"frequency_cm-1": 415, "symmetry": "B3g", "relative_intensity": null, "raman_active": true, "kinetic_energy": "O 100%"}, {"frequency_cm-1": 428, "symmetry": "Ag", "relative_intensity": null, "raman_active": true, "kinetic_energy": "O 98%"}, {"frequency_cm-1": 438, "symmetry": "B1u (∥ c)", "relative_intensity": 3, "raman_active": false, "kinetic_energy": "Mo 72%, O 28%"}, {"frequency_cm-1": 486, "symmetry": "B2g", "relative_intensity": null, "raman_active": true, "kinetic_energy": "Mo 67%, O 33%"}, {"frequency_cm-1": 494, "symmetry": "Ag", "relative_intensity": null, "raman_active": true, "kinetic_energy": "O 100%", "motion": "stretches Mo–O"}, {"frequency_cm-1": 547, "symmetry": "B3u (∥ a)", "relative_intensity": 78, "raman_active": false, "kinetic_energy": "O 100%", "motion": "stretches Mo–O"}, {"frequency_cm-1": 756, "symmetry": "B2g", "relative_intensity": null, "raman_active": true, "kinetic_energy": "O 84%, Mo 16%", "motion": "stretches Mo–O"}, {"frequency_cm-1": 764, "symmetry": "B3g", "relative_intensity": null, "raman_active": true, "kinetic_energy": "O 88%", "motion": "stretches Mo–O"}, {"frequency_cm-1": 766, "symmetry": "B2u (∥ b)", "relative_intensity": 75, "raman_active": false, "kinetic_energy": "O 88%", "motion": "stretches Mo–O"}, {"frequency_cm-1": 842, "symmetry": "B1u (∥ c)", "relative_intensity": 41, "raman_active": false, "kinetic_energy": "O 91%", "motion": "stretches Mo–O"}, {"frequency_cm-1": 860, "symmetry": "Ag", "relative_intensity": null, "raman_active": true, "kinetic_energy": "O 92%", "motion": "stretches Mo–O"}, {"frequency_cm-1": 908, "symmetry": "Au", "relative_intensity": null, "raman_active": false, "kinetic_energy": "O 81%, Mo 19%", "motion": "stretches Mo–O"}, {"frequency_cm-1": 913, "symmetry": "B1g", "relative_intensity": null, "raman_active": true, "kinetic_energy": "O 80%, Mo 20%", "motion": "stretches Mo–O"}, {"frequency_cm-1": 942, "symmetry": "B1u (∥ c)", "relative_intensity": 0, "raman_active": false, "kinetic_energy": "O 100%", "motion": "stretches Mo–O"}, {"frequency_cm-1": 1019, "symmetry": "B3u (∥ a)", "relative_intensity": 0, "raman_active": false, "kinetic_energy": "O 93%", "motion": "stretches Mo–O"}, {"frequency_cm-1": 1034, "symmetry": "B2g", "relative_intensity": null, "raman_active": true, "kinetic_energy": "O 97%", "motion": "stretches Mo–O"}]}, "ground_state": {"method": "r²SCAN", "program": "dft", "energy_above_hull_meV_per_atom": 0, "magnetic_order": "none"}, "notes_on_the_results": {"notes": ["The Born charges, as means over directions and each element's atoms, are 7.61 for Mo and −2.54 for O. A line's dipole needn't follow from the mean Born charges, since their principal values run from 5.51 to 10.08 for Mo and from −7.99 to −0.74 for O.", "The lowest vibration at Γ, at 27i cm⁻¹, is too near zero to tell whether the crystal would distort."]}, "run_times": {"this_property": ["r²SCAN DFPT Γ-point phonons, permittivity and Born charges with their ground state (16 atoms, 72 k-points, further k-points of its own for the field's response): 39 s on 16 vCPUs (AMD EPYC).", "r²SCAN DFPT Γ-point phonons with their ground state (16 atoms, 280 k-points): 90 s on 16 vCPUs (AMD EPYC).", "Together these used 34 vCPU-minutes."]}}